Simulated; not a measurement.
{"material": "R-3m Sb₂Te₃(0001) on Fm-3m GeTe(111)", "family": "junctions of semiconductors and insulators", "design": {"substrate": "GeTe Fm-3m", "film": "Sb2Te3", "fit": 1}, "method": "One abrupt interface between two stoichiometric slabs in vacuum, at 0 K, with the film strained to the substrate. Indices are on the axes of each space group's standard setting. Each crystal was relaxed beforehand in r²SCAN+rVV10 in VASP. The learned potential PET-MAD ranked its faces and endings, and with D3 chose the arrangement, and but for magnetic metals and some other magnets set the film's thinning and inner displacements and each slab's far face, which DFT holds as they are. r²SCAN+rVV10 in our DFT code (PAW, 480 eV, dipole correction) relaxed up to 6 Å on each side of the interface, and the same atoms of each slab alone, for up to three pairs of endings. The values are those of the pair with the highest work of separation less the cost of its two cuts, which is the potential's less what the bare slabs gain in DFT. Band edges are those of the unstrained bulk crystals in HSE06, plus any spin–orbit shift, lined up by the atoms' potentials in each slab's middle, and followed to the interface along any field there. The spin–orbit shifts of GeTe and Sb₂Te₃ are HSE06's own, on that build. They're how far the whole zone's edges move, against the mean potential, when the coupling is turned on.", "check_against_measurements": {"summary": "The valence offsets were compared with published measurements on 103 pairs, whatever face was measured, and the conduction offsets on 40, many of them derived from measured gaps. They were 0.91 and 0.93 eV off (root mean square). Half of the valence offsets were within 0.38 eV, but 19 missed by over 1 eV, and the worst by 3.9 eV. Sorted afterwards, those with a face that is said to be made neutral by a partly filled plane, or with a warning of a field, did no better than predicting no change, and those with a gap of over 6 eV were about 1.2 eV off. The work and the dipole are unchecked. About a fifth of the library was added after this comparison: most of its magnets, ordered alloys and semimetals, every crystal of over 24 atoms, and those with Pr, Nd or a noble gas.", "properties": {"valence offset": {"bar": "missed, with a mean error in a change of 0.92 eV, against a bar of 0.35 and 1.76 for predicting no change", "least_change_taken_as_resolved": "0.95 eV"}, "conduction offset": {"bar": "missed, with a mean error in a change of 0.70 eV, against a bar of 0.35 and 1.42 for predicting no change", "least_change_taken_as_resolved": "0.95 eV"}}}, "known_limit": "Our DFT code often warns that a k-mesh, which is shifted off Γ, lacks the crystal's symmetry. For 107 bulk crystals with that warning, the HSE06 gaps were within 0.1 eV of VASP's. Its effect on the slabs is untested.", "warnings": ["Nothing tests how far the two crystals would react in time, or whether this interface could be grown. Other faces, endings or oxygen contents can give very different values."], "caution": "Some of these results are doubtful; see the notes after them.", "substrate": {"formula": "GeTe", "space_group": "Fm-3m", "lattice_lengths_A": [5.945, 5.945, 5.945], "face": "(111)", "cells_in_the_ending": 2, "outer_planes_before_relaxing": "Ge, Te₂ at 1.7 Å", "on_the_relaxed_bare_face": "each element's outermost atom lies at a depth of 0.0 Å for Ge and 1.3 Å for Te", "hse06_gap_eV": 0.26, "r2scan_rvv10_gap_without_spin_orbit_coupling_eV": 0.12, "spin_orbit_coupling_included": true, "bare_ionisation_energy_eV": 4.43, "bare_electron_affinity_eV": 4.17}, "film": {"formula": "Sb2Te3", "space_group": "R-3m", "lattice_lengths_A": [4.282, 4.282, 31.137], "face": "(0001)", "cells_in_the_ending": 1, "outer_planes_before_relaxing": "Te, Sb at 1.7 Å", "on_the_relaxed_bare_face": "each element's outermost atom lies at a depth of 0.0 Å for Te and 1.7 Å for Sb", "note": "The lattice lengths are the unstrained crystal's, and the bare levels the strained film's.", "hse06_gap_eV": null, "r2scan_rvv10_gap_without_spin_orbit_coupling_eV": 0.32, "spin_orbit_coupling_included": true, "bare_ionisation_energy_eV": null, "bare_electron_affinity_eV": null}, "fit": "2 cells of Sb₂Te₃(0001) on 2 of GeTe(111), with [1-210] along [10-1], in 30.6 Å² and 58 atoms; the film is strained by −1.8% and −1.8% in the plane and +1.9% along its normal", "values": {"valence_offset_eV": null, "conduction_offset_eV": null, "work_of_separation_J_per_m2": 0.49, "shortest_distance_across_A": 3.13, "interface_dipole_eV": null, "alignment": null}, "standard_errors": {"valence_offset_eV": null, "conduction_offset_eV": null, "interface_dipole_eV": null}, "definitions": {"valence_offset_eV": "The film's valence edge less the substrate's.", "conduction_offset_eV": "The film's conduction edge less the substrate's.", "work_of_separation_J_per_m2": "The energy to part the interface into two relaxed slabs, with the film still strained.", "shortest_distance_across_A": "The shortest distance between an atom of the substrate and one of the film.", "interface_dipole_eV": "How far joining raises the film's levels against the substrate's, from where a common vacuum level puts them.", "standard_errors": "Rough allowances for tied endings, a field in a slab, charge in r²SCAN's bands or a semimetal's gap on the k-mesh. They aren't statistical, and leave out the method's own error."}, "search": ["the learned potential PET-MAD, with D3's dispersion, relaxed 32 placings, and has a work of separation of 0.49 J/m² for this one", "GeTe(111) is made neutral by a partly filled outer plane, and ends, before relaxing and in 2 cells of its face, in Ge, Te₂ at 1.7 Å", "Sb₂Te₃ ends, before relaxing and in one cell of its face, in Te, Sb at 1.7 Å"], "other_endings": [], "bonding": "shortest distance across 3.13 Å (Te–Ge, the film's atom first); contacts within 1.17 times their covalent radii and 0.7 Å of both atoms' shortest: none", "structure": {"cell_A": [[4.204, 0.0, 0.0], [0.0, 7.281, 0.0], [0.0, 0.0, 69.12]], "symbols": "Ge Te Te Ge Ge Te Te Ge Ge Te Te Ge Ge Te Te Ge Ge Te Te Ge Ge Te Te Ge Ge Te Te Ge Te Sb Te Sb Te Te Sb Te Sb Te Te Sb Te Sb Te Te Sb Te Sb Te Te Sb Te Sb Te Te Sb Te Sb Te", "substrate_atoms": 28, "positions_from_the_learned_potential_A": [[2.12, 6.06, 7.43], [0.01, 4.82, 8.8], [2.11, 1.15, 8.82], [0.01, 0.04, 10.35], [2.11, 3.71, 10.87], [2.1, 6.01, 12.42], [0.0, 2.41, 12.34], [2.1, 1.21, 14.1], [4.2, 4.85, 14.1], [0.0, 7.28, 15.82], [2.1, 3.64, 15.82], [0.0, 2.43, 17.54], [2.1, 6.07, 17.54], [2.1, 1.21, 19.25], [4.2, 4.85, 19.25], [2.1, 3.64, 20.97], [0.0, 7.28, 20.97], [0.0, 2.43, 22.68], [2.1, 6.07, 22.68], [0.0, 4.85, 24.4], [2.1, 1.21, 24.4], [2.09, 3.69, 26.05], [4.19, 0.0, 26.11], [2.14, 5.98, 27.65], [4.19, 2.39, 28.11], [4.17, 4.91, 29.6], [2.08, 1.24, 29.63], [2.1, 3.62, 31.02], [4.16, 0.1, 61.69], [2.07, 1.31, 59.96], [4.16, 2.53, 57.95], [2.06, 3.74, 55.95], [2.06, 1.31, 54.22], [4.16, 2.53, 51.13], [4.16, 0.1, 49.39], [2.06, 1.31, 47.38], [4.16, 2.53, 45.37], [2.06, 3.74, 43.64], [2.06, 1.31, 40.55], [4.16, 2.53, 38.81], [4.16, 0.1, 36.79], [2.07, 1.3, 34.87], [4.16, 2.51, 33.07], [2.06, 3.74, 61.69], [4.17, 4.95, 59.96], [2.06, 6.17, 57.95], [4.16, 0.1, 55.95], [4.16, 4.95, 54.22], [2.06, 6.17, 51.13], [2.06, 3.74, 49.39], [4.16, 4.95, 47.38], [2.06, 6.17, 45.37], [4.16, 0.1, 43.64], [4.16, 4.95, 40.55], [2.06, 6.17, 38.81], [2.06, 3.75, 36.8], [4.16, 4.97, 34.74], [2.06, 6.21, 33.04]], "relaxed_positions_A": [[2.12, 6.06, 7.43], [0.01, 4.82, 8.8], [2.11, 1.15, 8.82], [0.01, 0.04, 10.35], [2.11, 3.71, 10.87], [2.1, 6.01, 12.42], [0.0, 2.41, 12.34], [2.1, 1.21, 14.1], [4.2, 4.85, 14.1], [0.0, 7.28, 15.82], [2.1, 3.64, 15.82], [0.0, 2.43, 17.54], [2.1, 6.07, 17.54], [2.1, 1.21, 19.25], [4.2, 4.85, 19.25], [2.1, 3.64, 20.97], [0.0, 7.28, 20.97], [0.0, 2.43, 22.68], [2.1, 6.07, 22.68], [0.0, 4.85, 24.4], [2.1, 1.21, 24.4], [2.1, 3.68, 26.08], [4.2, 0.04, 26.12], [2.1, 6.02, 27.63], [4.2, 2.4, 28.07], [4.19, 4.93, 29.56], [2.09, 1.25, 29.61], [2.09, 3.63, 30.94], [4.18, 0.11, 61.66], [2.08, 1.33, 59.93], [4.18, 2.54, 57.92], [2.08, 3.76, 55.92], [2.08, 1.33, 54.18], [4.18, 2.54, 51.1], [4.18, 0.11, 49.36], [2.08, 1.33, 47.35], [4.18, 2.55, 45.34], [2.08, 3.76, 43.6], [2.07, 1.33, 40.52], [4.18, 2.54, 38.78], [4.18, 0.1, 36.76], [2.08, 1.3, 34.79], [4.18, 2.5, 32.98], [2.08, 3.75, 61.66], [4.19, 4.97, 59.93], [2.08, 6.18, 57.92], [4.18, 0.12, 55.92], [4.18, 4.97, 54.18], [2.07, 6.18, 51.1], [2.08, 3.76, 49.36], [4.18, 4.97, 47.35], [2.08, 6.19, 45.34], [4.18, 0.12, 43.6], [4.18, 4.97, 40.52], [2.08, 6.18, 38.78], [2.08, 3.74, 36.76], [4.18, 4.94, 34.69], [2.08, 6.18, 32.97]], "largest_force_eV_per_A": 0.057}, "notes_on_the_results": {"warnings": ["GeTe's bare levels, and so the dipole, are those of its partly filled plane, and may be far from a real surface's. So may the line-up, where the crystals hardly bond.", "Spin–orbit coupling may close or invert GeTe's gap, so its edges may be out by a few tenths of an eV.", "Over the whole zone, and with spin–orbit coupling, HSE06 leaves Sb₂Te₃ next to no gap, so it has no band edges to line up.", "The comparison with measurements had no search of the whole zone, and took every spin–orbit shift from r²SCAN, so it doesn't test how the edges of GeTe are found here."], "why_null": "Values of hse06_gap_eV, bare_ionisation_energy_eV, bare_electron_affinity_eV, valence_offset_eV, conduction_offset_eV, alignment and interface_dipole_eV that aren't known to be sound are left out."}, "run_times": ["structure search with the learned potential PET-MAD and D3 (58 atoms): 162 s on 16 vCPUs (AMD EPYC).", "r²SCAN+rVV10 potentials and edges of a bulk crystal in our DFT code, 2 runs (2 to 5 atoms): 3 to 5 s each on 16 vCPUs (AMD EPYC).", "HSE06 band edges of a bulk crystal in our DFT code, 2 runs (2 to 5 atoms): 5 to 10 s each on 16 vCPUs (AMD EPYC).", "r²SCAN+rVV10 relaxation of a slab in our DFT code, 3 runs (28 to 58 atoms): 16 to 233 s each on 16 vCPUs (AMD EPYC, Intel Xeon).", "r²SCAN+rVV10 single point of a slab in our DFT code, 3 runs (28 to 58 atoms): 22 to 347 s each on 16 vCPUs (AMD EPYC, Intel Xeon).", "HSE06 band edges of GeTe, at listed points and over the zone, in our DFT code (2 atoms): 10 s on 16 vCPUs (AMD EPYC).", "HSE06 band edges of GeTe over the zone, without and with spin–orbit coupling, each started from r²SCAN, in our DFT code (2 atoms): 27 s on 16 vCPUs (Intel Xeon).", "HSE06 band edges of Sb₂Te₃, at listed points and over the zone, in our DFT code (5 atoms): 10 s on 16 vCPUs (AMD EPYC).", "HSE06 band edges of Sb₂Te₃ over the zone, without and with spin–orbit coupling, each started from r²SCAN, in our DFT code (5 atoms): 398 s on 16 vCPUs (Intel Xeon)."]}